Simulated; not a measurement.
{"material": "Fm-3m MgO(100) on P4/nmm LaOBr(001)", "family": "junctions of semiconductors and insulators", "design": {"substrate": "LaOBr", "film": "MgO", "fit": 1}, "method": "One abrupt interface between two stoichiometric slabs in vacuum, at 0 K, with the film strained to the substrate. Indices are on the axes of each space group's standard setting. Each crystal was relaxed beforehand in r²SCAN+rVV10 in VASP. The learned potential PET-MAD ranked its faces and endings, and with D3 chose the arrangement, and but for magnetic metals and some other magnets set the film's thinning and inner displacements and each slab's far face, which DFT holds as they are. r²SCAN+rVV10 in our DFT code (PAW, 480 eV, dipole correction) relaxed up to 6 Å on each side of the interface, and the same atoms of each slab alone, for up to three pairs of endings. The values are those of the pair with the highest work of separation less the cost of its two cuts, which is the potential's less what the bare slabs gain in DFT. Band edges are those of the unstrained bulk crystals in HSE06, plus any spin–orbit shift from r²SCAN in VASP, lined up by the atoms' potentials in each slab's middle, and followed to the interface along any field there.", "check_against_measurements": {"summary": "The valence offsets were compared with published measurements on 103 pairs, whatever face was measured, and the conduction offsets on 40, many of them derived from measured gaps. They were 0.91 and 0.93 eV off (root mean square). Half of the valence offsets were within 0.38 eV, but 19 missed by over 1 eV, and the worst by 3.9 eV. Sorted afterwards, those with a face that is said to be made neutral by a partly filled plane, or with a warning of a field, did no better than predicting no change, and those with a gap of over 6 eV were about 1.2 eV off. The work and the dipole are unchecked. About a fifth of the library was added after this comparison: most of its magnets, ordered alloys and semimetals, every crystal of over 24 atoms, and those with Pr, Nd or a noble gas.", "properties": {"valence offset": {"bar": "missed, with a mean error in a change of 0.92 eV, against a bar of 0.35 and 1.76 for predicting no change", "least_change_taken_as_resolved": "0.95 eV"}, "conduction offset": {"bar": "missed, with a mean error in a change of 0.70 eV, against a bar of 0.35 and 1.42 for predicting no change", "least_change_taken_as_resolved": "0.95 eV"}}}, "known_limit": "Our DFT code often warns that a k-mesh, which is shifted off Γ, lacks the crystal's symmetry. For 107 bulk crystals with that warning, the HSE06 gaps were within 0.1 eV of VASP's. Its effect on the slabs is untested.", "warnings": ["Nothing tests how far the two crystals would react in time, or whether this interface could be grown. Other faces, endings or oxygen contents can give very different values."], "substrate": {"formula": "LaOBr", "space_group": "P4/nmm", "lattice_lengths_A": [4.143, 4.143, 7.401], "face": "(001)", "cells_in_the_ending": 1, "outer_planes_before_relaxing": "Br, La at 1.5 Å, O₂ at 2.7 Å", "on_the_relaxed_bare_face": "each element's outermost atom lies at a depth of 0.0 Å for Br, 1.6 Å for La and 2.8 Å for O", "hse06_gap_eV": 5.02, "r2scan_rvv10_gap_without_spin_orbit_coupling_eV": 4.18, "spin_orbit_coupling_included": true, "bare_ionisation_energy_eV": 7.65, "bare_electron_affinity_eV": 2.63}, "film": {"formula": "MgO", "space_group": "Fm-3m", "lattice_lengths_A": [4.185, 4.185, 4.185], "face": "(100)", "cells_in_the_ending": 1, "outer_planes_before_relaxing": "MgO, MgO at 2.1 Å", "on_the_relaxed_bare_face": "each element's outermost atom lies at a depth of 0.0 Å for O and 0.0 Å for Mg", "note": "The lattice lengths are the unstrained crystal's, and the bare levels the strained film's.", "hse06_gap_eV": 6.69, "r2scan_rvv10_gap_without_spin_orbit_coupling_eV": 5.78, "spin_orbit_coupling_included": false, "bare_ionisation_energy_eV": 6.26, "bare_electron_affinity_eV": -0.43}, "fit": "2 cells of MgO(100) on 1 of LaOBr(001), with [010] along [100], in 17.2 Å² and 54 atoms; the film is strained by −1.0% and −1.0% in the plane and +0.8% along its normal", "values": {"valence_offset_eV": 1.6, "conduction_offset_eV": 3.27, "work_of_separation_J_per_m2": 0.29, "shortest_distance_across_A": 3.06, "interface_dipole_eV": 0.21, "alignment": "staggered (type II), with the lower conduction edge in LaOBr and the higher valence edge in MgO"}, "standard_errors": {}, "definitions": {"valence_offset_eV": "The film's valence edge less the substrate's.", "conduction_offset_eV": "The film's conduction edge less the substrate's.", "work_of_separation_J_per_m2": "The energy to part the interface into two relaxed slabs, with the film still strained.", "shortest_distance_across_A": "The shortest distance between an atom of the substrate and one of the film.", "interface_dipole_eV": "How far joining raises the film's levels against the substrate's, from where a common vacuum level puts them."}, "search": ["the learned potential PET-MAD, with D3's dispersion, relaxed 32 placings, and has a work of separation of 0.61 J/m² for this one", "LaOBr ends, before relaxing and in one cell of its face, in Br, La at 1.5 Å, O₂ at 2.7 Å", "MgO ends, before relaxing and in one cell of its face, in MgO, MgO at 2.1 Å"], "other_endings": [], "bonding": "shortest distance across 3.06 Å (Mg–Br, the film's atom first); contacts within 1.17 times their covalent radii and 0.7 Å of both atoms' shortest: none", "structure": {"cell_A": [[4.143, 0.0, 0.0], [0.0, 4.143, 0.0], [0.0, 0.0, 53.76]], "symbols": "Br La O O La Br Br La O O La Br Br La O O La Br Mg O Mg O Mg O Mg O Mg O Mg O Mg O Mg O Mg O Mg O Mg O Mg O Mg O Mg O Mg O Mg O Mg O Mg O", "substrate_atoms": 18, "positions_from_the_learned_potential_A": [[2.07, 0.0, 6.77], [0.0, 2.07, 8.36], [0.01, 0.0, 9.56], [2.08, 2.07, 9.56], [2.07, 0.0, 10.76], [0.0, 2.07, 12.25], [2.07, 0.0, 14.27], [0.0, 2.07, 15.77], [0.0, 0.0, 16.96], [2.07, 2.07, 16.96], [2.07, 0.0, 18.16], [0.0, 2.07, 19.65], [2.07, 0.0, 21.68], [0.0, 2.07, 23.11], [0.0, 4.14, 24.35], [2.08, 2.07, 24.35], [2.08, 4.14, 25.49], [0.0, 2.07, 27.15], [2.07, 0.01, 46.97], [2.07, 2.08, 46.99], [2.07, 2.08, 44.87], [2.07, 0.01, 44.86], [2.07, 0.01, 42.77], [2.07, 2.09, 42.75], [2.07, 2.09, 40.66], [0.0, 2.09, 40.66], [2.07, 0.01, 38.55], [2.07, 2.09, 38.55], [2.07, 2.09, 36.44], [0.0, 2.09, 36.44], [2.07, 0.01, 34.32], [2.07, 2.09, 34.36], [2.07, 2.08, 32.21], [2.07, 0.01, 32.26], [2.07, 0.01, 30.15], [2.07, 2.08, 30.14], [4.14, 2.08, 46.97], [4.14, 0.01, 46.99], [4.14, 0.01, 44.87], [4.14, 2.08, 44.86], [4.14, 2.08, 42.77], [4.14, 0.01, 42.75], [0.0, 0.01, 40.66], [2.07, 0.01, 40.66], [0.0, 2.09, 38.55], [0.0, 0.01, 38.55], [0.0, 0.01, 36.44], [2.07, 0.01, 36.44], [0.0, 2.09, 34.32], [4.14, 0.01, 34.36], [4.14, 0.01, 32.21], [4.14, 2.08, 32.25], [4.14, 2.08, 30.05], [4.14, 0.01, 30.14]], "relaxed_positions_A": [[2.07, 0.0, 6.77], [0.0, 2.07, 8.36], [0.01, 0.0, 9.56], [2.08, 2.07, 9.56], [2.07, 0.0, 10.76], [0.0, 2.07, 12.25], [2.07, 0.0, 14.27], [0.0, 2.07, 15.77], [0.0, 0.0, 16.96], [2.07, 2.07, 16.96], [2.07, 0.0, 18.16], [0.0, 2.07, 19.65], [2.07, 0.0, 21.68], [0.0, 2.07, 23.16], [0.0, 4.14, 24.35], [2.07, 2.07, 24.35], [2.07, 4.14, 25.55], [0.0, 2.07, 27.1], [2.07, 0.01, 47.04], [2.07, 2.08, 47.05], [2.07, 2.08, 44.94], [2.07, 0.01, 44.92], [2.07, 0.01, 42.83], [2.07, 2.08, 42.81], [2.07, 2.08, 40.72], [-0.0, 2.08, 40.72], [2.07, 0.01, 38.61], [2.07, 2.08, 38.61], [2.07, 2.08, 36.5], [-0.0, 2.08, 36.5], [2.07, 0.01, 34.39], [2.07, 2.08, 34.39], [2.07, 2.08, 32.27], [2.07, 0.01, 32.28], [2.07, 0.01, 30.21], [2.07, 2.08, 30.14], [4.14, 2.08, 47.04], [4.14, 0.01, 47.05], [4.14, 0.01, 44.94], [4.14, 2.08, 44.92], [4.14, 2.08, 42.83], [4.14, 0.01, 42.81], [-0.0, 0.01, 40.72], [2.07, 0.01, 40.72], [-0.0, 2.08, 38.61], [-0.0, 0.01, 38.61], [-0.0, 0.01, 36.5], [2.07, 0.01, 36.5], [0.0, 2.08, 34.39], [4.14, 0.01, 34.39], [4.14, 0.01, 32.27], [4.14, 2.08, 32.28], [4.14, 2.08, 30.15], [4.14, 0.01, 30.14]], "largest_force_eV_per_A": 0.011}, "run_times": ["structure search with the learned potential PET-MAD and D3 (54 atoms): 84 s on 16 vCPUs (AMD EPYC).", "r²SCAN+rVV10 potentials and edges of a bulk crystal in our DFT code, 2 runs (2 to 6 atoms): 6 to 14 s each on 16 vCPUs (Intel Xeon).", "HSE06 band edges of a bulk crystal in our DFT code, 2 runs (2 to 6 atoms): 4 to 6 s each on 16 vCPUs (AMD EPYC).", "r²SCAN+rVV10 relaxation of a slab in our DFT code, 3 runs (18 to 54 atoms): 23 to 108 s each on 16 vCPUs (AMD EPYC).", "r²SCAN+rVV10 single point of a slab in our DFT code, 3 runs (18 to 54 atoms): 11 to 42 s each on 16 vCPUs (AMD EPYC)."]}